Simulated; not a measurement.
{"property": "local vibrational modes of a defect", "host": "diamond", "formula": "C", "defect": "an interstitial H", "symbol": "H_i", "charge": "-1", "space_group_of_the_host": "Fd-3m", "series": ["Local modes of an interstitial atom in diamond", "Local modes of H_i in diamond, by charge", "Local modes of H_i(-1) across hosts"], "method": "Every value is calculated by DFT, and not measured, in the plane-wave PAW program VASP 6.6.1, and is in the meta-GGA r²SCAN unless it's under another method's name. The cell has 96 sites, on the lattice of r²SCAN in our DFT code, with one mean-value k-point, a cutoff of 500 eV and the PAW files C_GW_new and H_GW. Its charge has a uniform background, and its forces no correction for that. Each run began with a rough one in PBEsol, from neutral atoms, whose mismatch in charge can set off a BRMIX warning there. The form and spin that it starts from were the lowest at this charge in HSE06, in a search of many sites, shapes and spins in our DFT code, on an earlier build, in which this charge is stable for some Fermi levels. That leaves out states whose carrier spreads into the host's bands. Such a search misses a lower form in about 4% of cases. r²SCAN relaxed that start, and moved the light atom (H#1) by ±0.02 Å along three axes. The other force constants began as the perfect supercell's in r²SCAN, with guessed springs for new bonds. Those that a local mode needs were then calculated, by further moves along it, until at least 95% of it lay along calculated moves. That analysis is by our own code. To compare methods, the screened hybrid HSE06 and the GGAs PBEsol and RPBE were each set to relax the defect in that cell, and to move it there along the highest of those modes, up to three (only the highest of a degenerate set), allowing for a small change in their shape. All keep that one lattice. Each method's own would change its values. A stretch's anharmonic levels solve Schrödinger's equation on r²SCAN's curve along that mode alone. That leaves out its coupling to bends, rotation and the neighbours' own motion, which matters most for H between two atoms or in a strong hydrogen bond. There is no dispersion term, spin–orbit coupling, temperature or zero-point expansion of the lattice.", "lab_check": "For modes of H, r²SCAN passed a check against 43 measured lines, mostly stretches, in Si, Ge, III–V and II–VI compounds and oxides. Taking the anharmonic fundamental where one is given, it was 3.3% off on average and 12% at worst, and its changes between defects in one host were 15% off, with the right sign in all 61 that were over 3%. Ten of those stretches have only a harmonic value, which was 5% too high on average. With the same anharmonic shifts, HSE06 was about 4% off (mostly too high), PBEsol 6% (mostly too low) and RPBE 3%. Over both H and heavier atoms, 45 isotope shifts were 4.6% off. Most of the measured lines were read in abstracts, reviews and tables, and no mode in a gap of the host's bands was among them.", "known_error": "In 95 defects in oxides, nitrides and other crystals with wide gaps, a cell of about twice this size changed local modes by 0.5% on average and 2.6% at most, but for one that relaxed otherwise. A 2×2×2 k-mesh changed those of about 120 defects by 0.2% on average and 3% at most. Harder PAW files at 950 eV changed 115 defects' modes by 0.5% on average and 7% at most. Moving every atom changed three defects' by at most 0.2%. A mode near a band's edge can count as local in one cell and not in another, and one can be missed if it's weakly localised, above all in a gap, or if it lies mostly on a displaced neighbour. Under 1,000 cm⁻¹ HSE06's values, which come from its forces, are now and then rough. ", "definitions": "A local mode here lies outside the perfect crystal's phonon bands (over 1% above their top, or in a gap and 2.5% clear of them), and has at least 30% of its kinetic energy on the light atoms and their neighbours. The defect's other atoms may have modes of their own, which are given apart, and only where they were calculated and lie over 2% above the bands. The point group is that of the atoms within about 3 Å of the defect, to 0.05 Å. Modes that it makes degenerate are given as one, at their mean, since the cell's shape and its k-points can split them, and can lower the point group too. Wavenumbers are harmonic unless they're called anharmonic, and are for each element's commonest isotope. Whether a mode shows in infrared absorption or Raman scattering isn't calculated. A light atom's force constants and own wavenumbers are with every other atom held, along its three principal axes, and aren't lines of a spectrum. Its quartiles are those of the wavenumbers among which its kinetic energy along that axis is shared once all atoms move. Inside the host's bands these are rough, since they rest mostly on the perfect crystal's force constants, and are no sharp lines. A small v is a vacancy.", "structure_in_r²SCAN": {"shape": "One H lies between the sites, with 2 C at 1.16 Å. Of the host's other atoms, these have drawn apart: C–C from 1.54 to 2.32 Å.", "point_group": "D3d", "atoms_Å": {"H#1": "0.000 0.000 0.000", "C#2": "0.667 0.676 0.668", "C#3": "-0.668 -0.675 -0.668"}, "largest_force_left_eV/Å": 0.006}, "electrons_in_r²SCAN": {"net_spin_μB": 0, "least_gap_within_one_spin_at_the_k_point_eV": 1.94, "energies_of_other_net_spins_above_it_unrelaxed_eV": {"2 μB": 1.97}}, "top_of_the_host's_phonon_bands_in_r²SCAN": "1349 cm⁻¹, from the force constants of a perfect cell of 216 sites.", "local_modes": [{"r²SCAN_wavenumber_cm⁻¹": 2423, "degeneracy": 1, "lies": "80% above the host's phonon bands", "shares_of_its_kinetic_energy": {"H#1": 0.97}, "moves_for_a_longest_of_1": {"H#1": "0.58 0.57 0.58"}, "changes_of_bonds_with_those_moves": {"H#1–C#3": 1.02, "H#1–C#2": -1.02}, "direction_of_H#1's_move": "1° from a ⟨111⟩ direction", "isotopes_in_r²SCAN": [{"change": "D in place of H at H#1", "wavenumber_cm⁻¹": 1749, "shift_cm⁻¹": -673.3, "ratio_of_H's_to_D's": 1.385}], "anharmonic_in_r²SCAN": {"fundamental_cm⁻¹": "not given, as the stretch pulls on the neighbours too hard for one coordinate to describe it, which makes its harmonic value rough too", "change_in_C#3–H#1_in_Å_and_energy_in_eV": ["-0.300 1.538", "-0.150 0.276", "0.000 0.000", "0.150 0.276", "0.300 1.536"]}, "by_method_cm⁻¹": {"r²SCAN": 2423, "HSE06": 2333, "PBEsol": 2496, "RPBE": 2451}, "methods'_range_as_%_of_their_mean": 6.7}, {"r²SCAN_wavenumber_cm⁻¹": 1505, "degeneracy": 2, "split_in_this_cell_into_cm⁻¹": [1507, 1504], "lies": "12% above the host's phonon bands", "motion": "H#1 moves across its bonds to C#3 and C#2: a bend, or wag.", "shares_of_its_kinetic_energy": {"H#1": 0.83}, "isotopes_in_r²SCAN": [{"change": "D in place of H at H#1", "no_value": "It then mixes with other modes, or no longer counts as local."}], "by_method_cm⁻¹": {"r²SCAN": 1507, "HSE06": 1511, "PBEsol": 1414, "RPBE": 1453}, "methods'_range_as_%_of_their_mean": 6.6}], "light_atoms_in_r²SCAN": [{"atom": "H#1", "neighbours_Å": {"C#3": 1.161, "C#2": 1.161}, "angle_between_them_°": 180, "principal_axes": [{"axis": "-0.58 -0.57 -0.58", "force_constant_eV/Å²": 21.1, "own_wavenumber_cm⁻¹": 2388, "quartiles_cm⁻¹": [2420, 2420, 2420]}, {"axis": "-0.49 -0.33 0.81", "force_constant_eV/Å²": 7.69, "own_wavenumber_cm⁻¹": 1441, "quartiles_cm⁻¹": [1510, 1510, 1510]}, {"axis": "-0.65 0.76 -0.08", "force_constant_eV/Å²": 7.63, "own_wavenumber_cm⁻¹": 1435, "quartiles_cm⁻¹": [1500, 1500, 1500]}], "harmonic_zero_point_energy_saved_by_D_meV": 94}], "bonds_by_method_Å": {"mean from H#1 to C#3 and C#2": {"r²SCAN": 1.161, "HSE06": 1.165, "PBEsol": 1.168, "RPBE": 1.163}}, "host_crystal": {"primitive_cell_Å": ["0.0000 1.7799 -1.7799", "-1.7799 -1.7799 0.0000", "0.0000 1.7799 1.7799"], "supercell_matrices": {"96 sites": [[2, 4, 4], [0, 4, 1], [-2, 0, 3]]}}, "run_times": ["r²SCAN relaxation, force constants and local modes, in VASP, in the small cell (97 atoms): 921 s on 16 vCPUs (Intel Xeon).", "HSE06 relaxation and displacements, in VASP, in the small cell (97 atoms): 840 s on 16 vCPUs (AMD EPYC).", "PBEsol relaxation and displacements, in VASP, in the small cell (97 atoms): 194 s on 16 vCPUs (Intel Xeon).", "RPBE relaxation and displacements, in VASP, in the small cell (97 atoms): 276 s on 16 vCPUs (AMD EPYC).", "r²SCAN single point at another spin, in VASP, in the small cell (97 atoms): 159 s on 16 vCPUs (AMD EPYC)."]}